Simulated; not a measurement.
{"material": "P4/nmm Ba₂OTe(001) on P-4m2 Ga₂AsP(001) [zincblende (100)]", "family": "junctions of semiconductors and insulators", "design": {"substrate": "Ga2AsP", "film": "Ba2OTe", "fit": 1}, "method": "One abrupt interface between two stoichiometric slabs in vacuum, at 0 K, with the film strained to the substrate. Indices are on the axes of each space group's standard setting. Each crystal was relaxed beforehand in r²SCAN+rVV10 in VASP. The learned potential PET-MAD ranked its faces and endings, and with D3 chose the arrangement, and but for magnetic metals and some other magnets set the film's thinning and inner displacements and each slab's far face, which DFT holds as they are. r²SCAN+rVV10 in our DFT code (PAW, 480 eV, dipole correction) relaxed up to 6 Å on each side of the interface, and the same atoms of each slab alone, for up to three pairs of endings. The values are those of the pair with the highest work of separation less the cost of its two cuts, which is the potential's less what the bare slabs gain in DFT. Band edges are those of the unstrained bulk crystals in HSE06, plus any spin–orbit shift from r²SCAN in VASP, lined up by the atoms' potentials in each slab's middle, and followed to the interface along any field there.", "check_against_measurements": {"summary": "The valence offsets were compared with published measurements on 103 pairs, whatever face was measured, and the conduction offsets on 40, many of them derived from measured gaps. They were 0.91 and 0.93 eV off (root mean square). Half of the valence offsets were within 0.38 eV, but 19 missed by over 1 eV, and the worst by 3.9 eV. Sorted afterwards, those with a face that is said to be made neutral by a partly filled plane, or with a warning of a field, did no better than predicting no change, and those with a gap of over 6 eV were about 1.2 eV off. The work and the dipole are unchecked. About a fifth of the library was added after this comparison: most of its magnets, ordered alloys and semimetals, every crystal of over 24 atoms, and those with Pr, Nd or a noble gas.", "properties": {"valence offset": {"bar": "missed, with a mean error in a change of 0.92 eV, against a bar of 0.35 and 1.76 for predicting no change", "least_change_taken_as_resolved": "0.95 eV"}, "conduction offset": {"bar": "missed, with a mean error in a change of 0.70 eV, against a bar of 0.35 and 1.42 for predicting no change", "least_change_taken_as_resolved": "0.95 eV"}}}, "warnings": ["Under this face, Ga₂AsP's ordered cell has planes with unlike shares of As and P, where a random alloy's are alike. So its bare levels and the values belong to this ordering and ending, and needn't be the alloy's.", "Ga₂AsP is a small ordered cell, which stands for a crystal whose mixed atoms are usually disordered. Its gap and band edges may differ from a random one's by a few tenths of an eV.", "Nothing tests how far the two crystals would react in time, or whether this interface could be grown. Other faces, endings or oxygen contents can give very different values."], "caution": "Some of these results are doubtful; see the notes after them.", "substrate": {"formula": "Ga2AsP", "space_group": "P-4m2", "lattice_lengths_A": [3.912, 3.912, 5.561], "face": "(001)", "cells_in_the_ending": 2, "outer_planes_before_relaxing": "Ga, P₂ at 1.3 Å, Ga₂ at 2.7 Å", "on_the_relaxed_bare_face": "each element's outermost atom lies at a depth of 0.0 Å for Ga, 0.2 Å for P and 3.1 Å for As", "hse06_gap_eV": 1.76, "r2scan_rvv10_gap_without_spin_orbit_coupling_eV": 1.45, "spin_orbit_coupling_included": true, "bare_ionisation_energy_eV": 5.08, "bare_electron_affinity_eV": 3.32}, "film": {"formula": "Ba2OTe", "space_group": "P4/nmm", "lattice_lengths_A": [5.042, 5.042, 9.982], "face": "(001)", "cells_in_the_ending": 1, "outer_planes_before_relaxing": "Ba, Te at 0.4 Å, O at 2.4 Å", "on_the_relaxed_bare_face": "each element's outermost atom lies at a depth of 0.0 Å for Ba, 0.3 Å for Te and 2.4 Å for O", "note": "The lattice lengths are the unstrained crystal's, and the bare levels the strained film's.", "hse06_gap_eV": 2.42, "r2scan_rvv10_gap_without_spin_orbit_coupling_eV": 2.1, "spin_orbit_coupling_included": true, "bare_ionisation_energy_eV": 4.28, "bare_electron_affinity_eV": 1.87}, "fit": "5 cells of Ba₂OTe(001) on 8 of Ga₂AsP(001), with [2-10] along [110], in 122.4 Å² and 208 atoms; the film is strained by −1.8% and −1.8% in the plane and +0.9% along its normal", "values": {"valence_offset_eV": -0.59, "conduction_offset_eV": 0.06, "work_of_separation_J_per_m2": 0.53, "shortest_distance_across_A": 2.66, "interface_dipole_eV": -1.39, "alignment": "between types I and II, as the two conduction edges are nearly level"}, "standard_errors": {"work_of_separation_J_per_m2": 0.01, "valence_offset_eV": 0.05, "conduction_offset_eV": 0.05, "interface_dipole_eV": 0.02, "shortest_distance_across_A": 0.01}, "definitions": {"valence_offset_eV": "The film's valence edge less the substrate's.", "conduction_offset_eV": "The film's conduction edge less the substrate's.", "work_of_separation_J_per_m2": "The energy to part the interface into two relaxed slabs, with the film still strained.", "shortest_distance_across_A": "The shortest distance between an atom of the substrate and one of the film.", "interface_dipole_eV": "How far joining raises the film's levels against the substrate's, from where a common vacuum level puts them.", "standard_errors": "Rough allowances for tied endings, a field in a slab, charge in r²SCAN's bands or a semimetal's gap on the k-mesh. They aren't statistical, and leave out the method's own error."}, "search": ["the learned potential PET-MAD, with D3's dispersion, relaxed 32 placings of 2 pairs of endings, and has a work of separation of 0.51 J/m² for this one", "Ga₂AsP(001) is made neutral by a partly filled outer plane, and ends, before relaxing and in 2 cells of its face, in Ga, P₂ at 1.3 Å, Ga₂ at 2.7 Å", "Ba₂OTe ends, before relaxing and in one cell of its face, in Ba, Te at 0.4 Å, O at 2.4 Å", "Ga₂AsP's indices are on its ordered cell's axes, and its (001) is the (100) face of its parent zincblende"], "other_endings": ["in the same DFT with Ga₂AsP ending in Ga, As₂ at 1.4 Å, Ga₂ at 2.9 Å, which ranks 0.01 J/m² behind: valence offset −0.70 eV, conduction offset −0.05 eV, dipole −1.36 eV and work of separation 0.52 J/m², with a bare ionisation energy of 4.94 eV for Ga₂AsP and Te–Ga nearest across (its joined cell's furthest atom, of Ga, moved 1.55 Å; less sure, for a rearranged joined cell)", "another pair of endings ties with the first, in this ranking or in the potential's alone, so its values could have come first"], "bonding": "shortest distance across 2.66 Å (Te–Ga, the film's atom first); contacts within 1.17 times their covalent radii and 0.7 Å of both atoms' shortest: Te–Ga 1.6 per nm² at 2.66 Å, Ba–P 3.3 per nm² at 3.30–3.67 Å, Ba–Ga 1.6 per nm² at 3.57–3.59 Å", "structure": {"cell_A": [[7.824, 7.824, 0.0], [-7.824, 7.824, 0.0], [0.0, 0.0, 53.76]], "symbols": "Ga As As Ga Ga P P Ga Ga As As Ga Ga P P Ga Ga As As Ga Ga P P Ga Ga As As Ga Ga P P Ga Ga As As Ga Ga P P Ga Ga As As Ga Ga P P Ga Ga As As Ga Ga P P Ga Ga As As Ga Ga P P Ga Ga As As Ga Ga P P Ga Ga As As Ga Ga P P Ga Ga As As Ga Ga P P Ga Ga As As Ga Ga P P Ga Ga As As Ga Ga P P Ga Ga As As Ga Ga P P Ga Ga As As Ga Ga P P Ga Ga As As Ga Ga P P Ga Ba Te O Ba Ba O Te Ba Ba Te O Ba Ba O Te Ba Ba Te O Ba Ba O Te Ba Ba Te O Ba Ba O Te Ba Ba Te O Ba Ba O Te Ba Ba Te O Ba Ba O Te Ba Ba Te O Ba Ba O Te Ba Ba Te O Ba Ba O Te Ba Ba Te O Ba Ba O Te Ba Ba Te O Ba Ba O Te Ba", "substrate_atoms": 128, "positions_from_the_learned_potential_A": [[-1.96, 3.92, 7.06], [7.5, 7.83, 7.17], [0.32, 3.92, 7.17], [0.0, 5.87, 8.7], [-0.0, 1.96, 8.7], [-5.87, 9.77, 10.07], [1.96, 5.88, 10.07], [1.96, 3.91, 11.41], [-1.96, 3.91, 11.41], [0.0, 0.0, 12.84], [0.0, 3.91, 12.84], [0.0, 5.87, 14.28], [0.0, 1.96, 14.28], [1.96, 1.96, 15.62], [1.96, 5.87, 15.62], [1.96, 3.91, 16.97], [-1.96, 3.91, 16.97], [0.0, 0.0, 18.41], [0.0, 3.91, 18.41], [0.0, 5.87, 19.84], [0.0, 1.96, 19.84], [1.96, 1.96, 21.19], [1.96, 5.87, 21.19], [1.96, 3.91, 22.52], [-1.94, 3.92, 22.53], [7.82, 7.83, 23.94], [0.01, 3.89, 23.95], [0.06, 5.81, 25.41], [0.01, 1.94, 25.4], [-5.89, 9.67, 26.8], [1.96, 6.07, 26.87], [1.64, 3.95, 27.65], [-5.87, 7.83, 7.06], [3.59, 11.74, 7.17], [-3.59, 7.83, 7.17], [-3.91, 9.78, 8.7], [-3.91, 5.87, 8.7], [-1.96, 5.86, 10.07], [-1.95, 9.79, 10.07], [-1.96, 7.82, 11.41], [-5.87, 7.82, 11.41], [-3.91, 3.91, 12.84], [-3.91, 7.82, 12.84], [-3.91, 9.78, 14.28], [-3.91, 5.87, 14.28], [-1.96, 5.87, 15.62], [-1.96, 9.78, 15.62], [-1.96, 7.82, 16.97], [-5.87, 7.82, 16.97], [-3.91, 3.91, 18.41], [-3.91, 7.82, 18.41], [-3.91, 9.78, 19.84], [-3.91, 5.87, 19.84], [-1.96, 5.87, 21.19], [-1.96, 9.78, 21.19], [-1.96, 7.82, 22.52], [-5.87, 7.82, 22.53], [3.92, 11.69, 23.99], [-3.91, 7.86, 23.98], [-3.96, 9.88, 25.42], [-3.91, 5.87, 25.39], [-1.93, 5.65, 26.82], [-1.92, 9.99, 26.77], [-1.99, 7.82, 26.54], [1.96, 7.83, 7.06], [3.59, 3.92, 7.17], [4.23, 7.83, 7.17], [3.91, 9.78, 8.7], [3.91, 5.87, 8.7], [-1.96, 13.69, 10.07], [-1.95, 1.96, 10.07], [5.87, 7.82, 11.41], [1.96, 7.82, 11.41], [3.91, 3.91, 12.84], [3.91, 7.82, 12.84], [3.91, 9.78, 14.28], [3.91, 5.87, 14.28], [-1.96, 13.69, 15.62], [-1.96, 1.96, 15.62], [5.87, 7.82, 16.97], [1.96, 7.82, 16.97], [3.91, 3.91, 18.41], [3.91, 7.82, 18.41], [3.91, 9.78, 19.84], [3.91, 5.87, 19.84], [-1.96, 13.69, 21.19], [-1.96, 1.96, 21.19], [5.86, 7.82, 22.52], [1.98, 7.82, 22.52], [3.9, 3.96, 23.96], [3.92, 7.77, 23.96], [3.96, 9.67, 25.43], [3.91, 5.86, 25.49], [-1.96, 13.46, 26.86], [-1.92, 2.04, 26.8], [6.19, 7.75, 27.65], [-1.96, 11.74, 7.06], [-0.32, 7.83, 7.17], [0.32, 11.74, 7.17], [0.0, 13.7, 8.7], [-0.0, 9.79, 8.7], [1.96, 9.77, 10.07], [-5.87, 5.88, 10.07], [1.96, 11.74, 11.41], [-1.96, 11.74, 11.41], [0.0, 7.82, 12.84], [0.0, 11.74, 12.84], [-0.0, 13.69, 14.28], [-0.0, 9.78, 14.28], [1.96, 9.78, 15.62], [1.96, 13.69, 15.62], [1.96, 11.74, 16.97], [-1.96, 11.74, 16.97], [0.0, 7.82, 18.41], [0.0, 11.74, 18.41], [-0.0, 13.69, 19.84], [-0.0, 9.78, 19.84], [1.96, 9.78, 21.19], [1.96, 13.69, 21.19], [1.97, 11.74, 22.52], [-1.97, 11.74, 22.52], [0.01, 7.78, 23.93], [-0.0, 11.78, 23.93], [-0.06, 13.73, 25.41], [-0.0, 9.78, 25.3], [1.92, 9.56, 26.78], [-5.89, 6.08, 26.82], [1.99, 11.72, 26.53], [7.09, 7.38, 46.7], [3.96, 5.81, 46.37], [7.08, 7.38, 44.31], [4.73, 8.16, 43.38], [-1.53, 12.85, 43.39], [3.95, 5.81, 42.48], [7.08, 7.38, 40.39], [3.95, 5.81, 40.03], [7.08, 7.38, 36.7], [3.95, 5.81, 36.34], [7.08, 7.38, 34.25], [4.71, 8.19, 33.31], [-1.56, 12.84, 33.34], [3.94, 5.82, 32.38], [7.02, 7.54, 30.18], [3.94, 5.82, 29.93], [-3.87, 5.81, 46.7], [0.83, 12.07, 46.37], [-3.87, 5.81, 44.31], [-6.23, 6.59, 43.38], [3.16, 11.29, 43.39], [0.82, 12.07, 42.48], [-3.88, 5.81, 40.39], [0.82, 12.07, 40.03], [-3.88, 5.81, 36.7], [0.82, 12.07, 36.34], [-3.88, 5.81, 34.25], [-6.19, 6.58, 33.36], [3.14, 11.29, 33.32], [0.77, 12.13, 32.36], [-3.89, 5.82, 30.57], [0.76, 12.03, 29.92], [-2.3, 10.51, 46.7], [-5.43, 8.94, 46.37], [-2.31, 10.51, 44.31], [3.16, 3.46, 43.38], [-3.1, 8.16, 43.39], [-5.44, 8.94, 42.48], [-2.31, 10.51, 40.39], [-5.44, 8.94, 40.03], [-2.31, 10.51, 36.7], [-5.44, 8.94, 36.34], [-2.31, 10.51, 34.25], [3.18, 3.44, 33.31], [-3.08, 8.16, 33.31], [-5.49, 8.93, 32.41], [-2.35, 10.52, 30.57], [-5.31, 8.79, 29.93], [2.39, 8.94, 46.7], [-0.74, 7.38, 46.37], [2.39, 8.94, 44.31], [0.03, 9.72, 43.38], [1.59, 6.59, 43.39], [-0.75, 7.38, 42.48], [2.38, 8.94, 40.39], [-0.75, 7.38, 40.03], [2.38, 8.94, 36.7], [-0.75, 7.38, 36.34], [2.38, 8.94, 34.25], [0.03, 9.73, 33.3], [1.62, 6.62, 33.34], [-0.71, 7.34, 32.37], [2.42, 8.94, 30.57], [-0.7, 7.43, 29.92], [0.83, 4.25, 46.7], [-2.3, 2.68, 46.37], [0.82, 4.25, 44.31], [-1.53, 5.03, 43.38], [0.03, 1.9, 43.39], [-2.31, 2.68, 42.48], [0.82, 4.25, 40.39], [-2.31, 2.68, 40.03], [0.82, 4.25, 36.7], [-2.31, 2.68, 36.34], [0.82, 4.25, 34.25], [-1.56, 5.05, 33.37], [0.03, 1.9, 33.33], [-2.28, 2.72, 32.42], [0.86, 4.11, 30.2], [-2.46, 2.85, 29.95]], "relaxed_positions_A": [[-1.96, 3.92, 7.06], [7.5, 7.83, 7.17], [0.32, 3.92, 7.17], [0.0, 5.87, 8.7], [-0.0, 1.96, 8.7], [-5.87, 9.77, 10.07], [1.96, 5.88, 10.07], [1.96, 3.91, 11.41], [-1.96, 3.91, 11.41], [0.0, 0.0, 12.84], [0.0, 3.91, 12.84], [0.0, 5.87, 14.28], [0.0, 1.96, 14.28], [1.96, 1.96, 15.62], [1.96, 5.87, 15.62], [1.96, 3.91, 16.97], [-1.96, 3.91, 16.97], [0.0, 0.0, 18.41], [0.0, 3.91, 18.41], [0.0, 5.87, 19.84], [0.0, 1.96, 19.84], [1.96, 1.96, 21.19], [1.96, 5.87, 21.19], [1.96, 3.91, 22.52], [-1.94, 3.92, 22.53], [7.82, 7.83, 23.95], [0.01, 3.9, 23.96], [0.06, 5.83, 25.42], [0.0, 1.95, 25.42], [-5.89, 9.67, 26.81], [1.96, 6.06, 26.87], [1.63, 3.95, 27.67], [-5.87, 7.83, 7.06], [3.59, 11.74, 7.17], [-3.59, 7.83, 7.17], [-3.91, 9.78, 8.7], [-3.91, 5.87, 8.7], [-1.96, 5.86, 10.07], [-1.95, 9.79, 10.07], [-1.96, 7.82, 11.41], [-5.87, 7.82, 11.41], [-3.91, 3.91, 12.84], [-3.91, 7.82, 12.84], [-3.91, 9.78, 14.28], [-3.91, 5.87, 14.28], [-1.96, 5.87, 15.62], [-1.96, 9.78, 15.62], [-1.96, 7.82, 16.97], [-5.87, 7.82, 16.97], [-3.91, 3.91, 18.41], [-3.91, 7.82, 18.41], [-3.91, 9.78, 19.84], [-3.91, 5.87, 19.84], [-1.96, 5.87, 21.19], [-1.96, 9.78, 21.19], [-1.96, 7.82, 22.53], [-5.88, 7.82, 22.52], [3.93, 11.69, 23.98], [-3.92, 7.86, 23.97], [-3.96, 9.87, 25.42], [-3.91, 5.87, 25.39], [-1.94, 5.65, 26.83], [-1.93, 10.0, 26.79], [-1.99, 7.83, 26.64], [1.96, 7.83, 7.06], [3.59, 3.92, 7.17], [4.23, 7.83, 7.17], [3.91, 9.78, 8.7], [3.91, 5.87, 8.7], [-1.96, 13.69, 10.07], [-1.95, 1.96, 10.07], [5.87, 7.82, 11.41], [1.96, 7.82, 11.41], [3.91, 3.91, 12.84], [3.91, 7.82, 12.84], [3.91, 9.78, 14.28], [3.91, 5.87, 14.28], [-1.96, 13.69, 15.62], [-1.96, 1.96, 15.62], [5.87, 7.82, 16.97], [1.96, 7.82, 16.97], [3.91, 3.91, 18.41], [3.91, 7.82, 18.41], [3.91, 9.78, 19.84], [3.91, 5.87, 19.84], [-1.96, 13.69, 21.19], [-1.96, 1.96, 21.19], [5.87, 7.82, 22.53], [1.98, 7.82, 22.52], [3.9, 3.96, 23.96], [3.92, 7.77, 23.96], [3.96, 9.68, 25.43], [3.91, 5.86, 25.49], [-1.96, 13.48, 26.86], [-1.92, 2.04, 26.81], [6.21, 7.76, 27.67], [-1.96, 11.74, 7.06], [-0.32, 7.83, 7.17], [0.32, 11.74, 7.17], [0.0, 13.7, 8.7], [-0.0, 9.79, 8.7], [1.96, 9.77, 10.07], [-5.87, 5.88, 10.07], [1.96, 11.74, 11.41], [-1.96, 11.74, 11.41], [0.0, 7.82, 12.84], [0.0, 11.74, 12.84], [0.0, 13.69, 14.28], [0.0, 9.78, 14.28], [1.96, 9.78, 15.62], [1.96, 13.69, 15.62], [1.96, 11.74, 16.97], [-1.96, 11.74, 16.97], [0.0, 7.82, 18.41], [0.0, 11.74, 18.41], [0.0, 13.69, 19.84], [0.0, 9.78, 19.84], [1.96, 9.78, 21.19], [1.96, 13.69, 21.19], [1.97, 11.74, 22.53], [-1.98, 11.74, 22.52], [0.02, 7.79, 23.93], [-0.01, 11.77, 23.93], [-0.05, 13.72, 25.42], [0.0, 9.78, 25.32], [1.93, 9.56, 26.79], [-5.88, 6.08, 26.83], [2.0, 11.73, 26.63], [7.08, 7.38, 46.72], [3.95, 5.82, 46.39], [7.08, 7.38, 44.33], [4.72, 8.16, 43.4], [-1.54, 12.86, 43.41], [3.94, 5.82, 42.5], [7.07, 7.38, 40.41], [3.94, 5.82, 40.05], [7.07, 7.38, 36.72], [3.94, 5.82, 36.36], [7.07, 7.38, 34.27], [4.71, 8.19, 33.34], [-1.56, 12.85, 33.37], [3.94, 5.82, 32.38], [7.03, 7.53, 30.19], [3.94, 5.82, 29.94], [-3.87, 5.82, 46.72], [0.82, 12.08, 46.39], [-3.87, 5.82, 44.33], [-6.23, 6.6, 43.4], [3.16, 11.29, 43.41], [0.81, 12.08, 42.5], [-3.88, 5.82, 40.41], [0.81, 12.08, 40.05], [-3.88, 5.82, 36.72], [0.81, 12.08, 36.36], [-3.88, 5.82, 34.27], [-6.2, 6.59, 33.38], [3.14, 11.3, 33.33], [0.76, 12.13, 32.38], [-3.89, 5.83, 30.56], [0.76, 12.04, 29.96], [-2.31, 10.51, 46.72], [-5.44, 8.95, 46.39], [-2.31, 10.51, 44.33], [3.16, 3.47, 43.4], [-3.1, 8.16, 43.41], [-5.45, 8.95, 42.5], [-2.32, 10.51, 40.41], [-5.45, 8.95, 40.05], [-2.32, 10.51, 36.72], [-5.44, 8.95, 36.36], [-2.32, 10.51, 34.27], [3.18, 3.45, 33.34], [-3.08, 8.17, 33.33], [-5.49, 8.94, 32.41], [-2.35, 10.52, 30.56], [-5.31, 8.81, 29.95], [2.39, 8.95, 46.72], [-0.74, 7.38, 46.39], [2.39, 8.95, 44.33], [0.03, 9.73, 43.4], [1.59, 6.6, 43.41], [-0.75, 7.38, 42.5], [2.38, 8.95, 40.41], [-0.75, 7.38, 40.05], [2.38, 8.95, 36.72], [-0.75, 7.38, 36.36], [2.38, 8.95, 34.27], [0.03, 9.73, 33.33], [1.62, 6.62, 33.36], [-0.71, 7.34, 32.38], [2.41, 8.94, 30.56], [-0.7, 7.44, 29.96], [0.82, 4.25, 46.72], [-2.31, 2.69, 46.39], [0.82, 4.25, 44.33], [-1.54, 5.03, 43.4], [0.03, 1.9, 43.41], [-2.32, 2.69, 42.5], [0.81, 4.25, 40.41], [-2.32, 2.69, 40.05], [0.81, 4.25, 36.72], [-2.31, 2.69, 36.36], [0.81, 4.25, 34.27], [-1.56, 5.05, 33.39], [0.03, 1.91, 33.36], [-2.28, 2.71, 32.42], [0.84, 4.13, 30.2], [-2.47, 2.85, 29.96]], "largest_force_eV_per_A": 0.054}, "notes_on_the_results": {"warnings": ["Ga₂AsP's bare levels, and so the dipole, are those of its partly filled plane, and may be far from a real surface's. So may the line-up, where the crystals hardly bond.", "The joined cell has rearranged, moving an atom of Ga in Ga₂AsP by 1.5 Å, and another search could end elsewhere."]}, "run_times": ["structure search with the learned potential PET-MAD and D3 (208 atoms): 369 s on 16 vCPUs (Intel Xeon).", "r²SCAN+rVV10 potentials and edges of a bulk crystal in our DFT code, 2 runs (4 to 8 atoms): 6 to 7 s each on 16 vCPUs (AMD EPYC, Intel Xeon).", "HSE06 band edges of a bulk crystal in our DFT code, 2 runs (4 to 8 atoms): 6 to 8 s each on 16 vCPUs (AMD EPYC).", "r²SCAN+rVV10 relaxation of a slab in our DFT code, 5 runs (80 to 208 atoms): 98 to 651 s each on 16 vCPUs (AMD EPYC, Intel Xeon).", "r²SCAN+rVV10 single point of a slab in our DFT code, 5 runs (80 to 208 atoms): 50 to 407 s each on 16 vCPUs (Intel Xeon)."]}